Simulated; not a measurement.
{"material": "Pm-3m LaZn(110) on Pmc2₁ AlInN₂(100) [wurtzite (11-20)]", "family": "metals on semiconductors and insulators", "design": {"substrate": "AlInN2", "film": "LaZn", "fit": 1}, "method": "One abrupt interface between two stoichiometric slabs in vacuum, at 0 K, with the film strained to the substrate. Indices are on the axes of each space group's standard setting. Each crystal was relaxed beforehand in r²SCAN+rVV10 in VASP. The learned potential PET-MAD ranked its faces and endings, and with D3 chose the arrangement, and but for magnetic metals and some other magnets set the film's thinning and inner displacements and each slab's far face, which DFT holds as they are. r²SCAN+rVV10 in our DFT code (PAW, 480 eV, dipole correction) relaxed up to 6 Å on each side of the interface, and the same atoms of each slab alone, for up to three pairs of endings. The values are those of the pair with the highest work of separation less the cost of its two cuts, which is the potential's less what the bare slabs gain in DFT. Band edges are those of the unstrained bulk crystals in HSE06, plus any spin–orbit shift from r²SCAN in VASP, lined up by the atoms' potentials in each slab's middle, and followed to the interface along any field there.", "check_against_measurements": {"summary": "The barriers were compared with published measurements on 249 pairs, whatever face was measured and with a pair's two barriers related by its measured gap, and were 0.45 eV off for electrons and 0.53 for holes (root mean square), with the largest misses on wide gaps. Their differences between two substrates under one metal beat predicting none, though for electrons only narrowly without the gaps of over 5 eV, but those between two metals on one substrate didn't: they were 0.44 eV off against 0.38, though 70% of those measured at 0.2 eV or more had the right sign. The works were compared with those of 62 pairs, mostly from liquid drops on ceramics or glass and then raised by 28% (the median by which the solid metals' calculated surface energies exceed their liquids' measured surface tensions), and were 0.76 J/m² too high on average, most of all on nitrides, SiC and diamond, and their differences were worse than predicting none (1.04 against 0.54 J/m²). The dipole is unchecked. Where two metals' barriers were calculated to differ by 0.65 eV or more, the measured difference was typically a third of that, so a ranking of metals is the calculation's, and may not hold in real contacts. The 25 electron barriers that were calculated at 0.6 eV or less, with 1.5 eV or more for holes, were 0.5 eV too low on average. About a fifth of the library was added after this comparison: most of its magnets, ordered alloys and semimetals, every crystal of over 24 atoms, and those with Pr, Nd or a noble gas. Eleven electron barriers with those metals, seven of them Cr's, were then 0.77 eV off, or 0.43 without Cr on BN, which was 2.2 eV too low. Three more were stopped unfinished.", "properties": {"electron barrier": {"bar": "missed, with an error in a change of substrate of 0.63 eV, against a bar of 0.40 and 1.31 for predicting no change", "least_change_taken_as_resolved": "0.65 eV"}, "hole barrier": {"bar": "missed, with an error in a change of substrate of 0.80 eV, against a bar of 0.40 and 1.71 for predicting no change", "least_change_taken_as_resolved": "0.8 eV"}}, "failed": {"a barrier's change between two metals on one substrate": "an error of 0.44 eV, against a bar of 0.40 and 0.38 for predicting no change", "work of separation": "an error in a change of 1.04 J/m², against a bar of 0.45 and 0.54 for predicting no change"}}, "known_limit": "Against measurements of liquid metals on crystals with a gap, this method's works of separation did worse than predicting no change. They are those of ideal, clean faces, and can be many times the measured ones, above all on diamond, SiC and nitrides.", "warnings": ["Under this face, AlInN₂'s ordered cell has planes with unlike shares of In and Al, where a random alloy's are alike. So its bare levels and the values belong to this ordering and ending, and needn't be the alloy's.", "AlInN₂ is a small ordered cell, which stands for a crystal whose mixed atoms are usually disordered. Its gap and band edges may differ from a random one's by a few tenths of an eV.", "Nothing tests how far the two crystals would react in time, or whether this interface could be grown. Other faces, endings or oxygen contents can give very different values."], "caution": "Some of these results are doubtful; see the notes after them.", "substrate": {"formula": "AlInN2", "space_group": "Pmc2_1", "lattice_lengths_A": [3.288, 5.762, 5.368], "face": "(100)", "cells_in_the_ending": 1, "outer_planes_before_relaxing": "In₂N₂, Al₂N₂ at 1.6 Å", "on_the_relaxed_bare_face": "each element's outermost atom lies at a depth of 0.0 Å for N, 0.0 Å for In and 1.6 Å for Al", "hse06_gap_eV": 2.51, "r2scan_rvv10_gap_without_spin_orbit_coupling_eV": 1.75, "spin_orbit_coupling_included": true, "bare_ionisation_energy_eV": 5.72, "bare_electron_affinity_eV": 3.2}, "film": {"formula": "LaZn", "space_group": "Pm-3m", "lattice_lengths_A": [3.736, 3.736, 3.736], "face": "(110)", "cells_in_the_ending": 1, "outer_planes_before_relaxing": "LaZn, LaZn at 2.6 Å", "on_the_relaxed_bare_face": "each element's outermost atom lies at a depth of 0.0 Å for La and 0.1 Å for Zn", "note": "The lattice lengths are the unstrained crystal's, and the bare levels the strained film's.", "bare_work_function_eV": 3.18}, "fit": "3 cells of LaZn(110) on 2 of AlInN₂(100), with [1-10] along [001], in 61.9 Å² and 126 atoms; the film is strained by +2.8% and +1.6% in the plane and −2.0% along its normal", "values": {"electron_barrier_eV": 0.88, "hole_barrier_eV": 1.64, "work_of_separation_J_per_m2": 2.68, "shortest_distance_across_A": 1.99, "interface_dipole_eV": -0.9}, "standard_errors": {}, "definitions": {"electron_barrier_eV": "The substrate's conduction edge less the Fermi level.", "hole_barrier_eV": "The Fermi level less the substrate's valence edge.", "work_of_separation_J_per_m2": "The energy to part the interface into two relaxed slabs, with the film still strained.", "shortest_distance_across_A": "The shortest distance between an atom of the substrate and one of the film.", "interface_dipole_eV": "How far joining raises the film's levels against the substrate's, from where a common vacuum level puts them."}, "search": ["the learned potential PET-MAD, with D3's dispersion, relaxed 32 placings of 2 pairs of endings, and has a work of separation of 2.63 J/m² for this one", "AlInN₂ ends, before relaxing and in one cell of its face, in In₂N₂, Al₂N₂ at 1.6 Å", "LaZn ends, before relaxing and in one cell of its face, in LaZn, LaZn at 2.6 Å", "AlInN₂'s indices are on its ordered cell's axes, and its (100) is the (11-20) face of its parent wurtzite"], "other_endings": ["in the same DFT with AlInN₂ ending in Al₂N₂, In₂N₂ at 1.6 Å, which ranks 1.02 J/m² behind: electron barrier 0.07 eV, hole barrier 2.45 eV, dipole −1.17 eV and work of separation 1.65 J/m², with a bare ionisation energy of 6.79 eV for AlInN₂ and Zn–N nearest across (its joined cell's furthest atom, of La, moved 1.01 Å; less sure, for charge in r²SCAN's own bands)"], "bonding": "shortest distance across 1.99 Å (Zn–N, the film's atom first); contacts within 1.17 times their covalent radii and 0.7 Å of both atoms' shortest: Zn–N 1.6 per nm² at 1.99 Å, La–N 4.8 per nm² at 2.22–2.27 Å, Zn–In 1.6 per nm² at 3.01 Å", "structure": {"cell_A": [[5.368, 0.0, 0.0], [0.0, 11.524, 0.0], [0.0, 0.0, 44.8]], "symbols": "Al Al N N In In N N Al Al N N In In N N Al Al N N In In N N Al Al N N In In N N Al Al N N In In N N Al Al N N In In N N Al Al N N In In N N Al Al N N In In N N Al Al N N In In N N Al Al N N In In N N Al Al N N In In N N Al Al N N In In N N La Zn La Zn La Zn La Zn La Zn La Zn La Zn La Zn La Zn La Zn La Zn La Zn La Zn La Zn La Zn", "substrate_atoms": 96, "positions_from_the_learned_potential_A": [[2.76, 3.59, 7.29], [0.07, 2.18, 7.29], [4.51, 3.67, 6.98], [1.82, 2.1, 6.98], [5.34, 4.79, 8.56], [2.66, 0.98, 8.56], [2.15, 4.67, 8.69], [4.83, 1.09, 8.69], [2.7, 3.79, 10.32], [0.02, 1.97, 10.32], [4.59, 3.68, 10.27], [1.9, 2.08, 10.27], [0.0, 4.75, 11.94], [2.69, 1.01, 11.94], [2.19, 4.67, 11.94], [4.87, 1.09, 11.94], [2.7, 3.81, 13.58], [0.01, 1.96, 13.58], [4.57, 3.65, 13.58], [1.89, 2.11, 13.58], [0.0, 4.75, 15.22], [2.69, 1.01, 15.22], [2.19, 4.67, 15.22], [4.87, 1.09, 15.22], [2.7, 3.81, 16.87], [0.01, 1.96, 16.87], [4.57, 3.65, 16.87], [1.89, 2.11, 16.87], [0.0, 4.75, 18.51], [2.69, 1.01, 18.51], [2.19, 4.67, 18.51], [4.87, 1.09, 18.51], [2.7, 3.81, 20.16], [0.01, 1.96, 20.16], [4.57, 3.65, 20.16], [1.89, 2.11, 20.16], [5.34, 4.74, 21.82], [2.67, 1.02, 21.82], [2.16, 4.65, 21.8], [4.85, 1.1, 21.78], [2.64, 3.8, 23.44], [5.34, 1.93, 23.42], [4.53, 3.64, 23.49], [1.86, 2.08, 23.51], [5.17, 4.73, 25.22], [2.57, 1.04, 25.25], [2.09, 4.7, 25.03], [4.82, 1.0, 24.99], [2.76, 9.35, 7.29], [0.07, 7.94, 7.29], [4.51, 9.43, 6.98], [1.82, 7.86, 6.98], [5.34, 10.55, 8.56], [2.66, 6.74, 8.56], [2.15, 10.43, 8.69], [4.83, 6.86, 8.69], [2.7, 9.56, 10.32], [0.02, 7.73, 10.32], [4.59, 9.44, 10.27], [1.9, 7.85, 10.27], [0.0, 10.51, 11.94], [2.69, 6.78, 11.94], [2.19, 10.43, 11.94], [4.87, 6.86, 11.94], [2.7, 9.57, 13.58], [0.01, 7.72, 13.58], [4.57, 9.41, 13.58], [1.89, 7.87, 13.58], [0.0, 10.51, 15.22], [2.69, 6.78, 15.22], [2.19, 10.43, 15.22], [4.87, 6.86, 15.22], [2.7, 9.57, 16.87], [0.01, 7.72, 16.87], [4.57, 9.41, 16.87], [1.89, 7.87, 16.87], [0.0, 10.51, 18.51], [2.69, 6.78, 18.51], [2.19, 10.43, 18.51], [4.87, 6.86, 18.51], [2.7, 9.57, 20.16], [0.01, 7.72, 20.16], [4.57, 9.41, 20.16], [1.89, 7.87, 20.16], [5.36, 10.54, 21.79], [2.66, 6.74, 21.8], [2.17, 10.45, 21.76], [4.83, 6.83, 21.74], [2.67, 9.57, 23.37], [5.33, 7.72, 23.33], [4.56, 9.43, 23.42], [1.85, 7.88, 23.41], [5.31, 10.32, 25.23], [2.53, 6.88, 25.19], [2.16, 10.42, 24.99], [4.71, 6.82, 24.86], [2.63, 4.22, 37.82], [5.31, 6.14, 37.74], [5.31, 4.22, 35.24], [2.63, 6.14, 35.36], [2.62, 4.22, 32.72], [5.31, 6.14, 32.72], [5.32, 4.13, 30.38], [2.75, 6.14, 29.94], [5.14, 1.66, 27.09], [4.89, 5.77, 27.98], [2.63, 8.07, 37.82], [5.31, 9.99, 37.74], [5.31, 8.06, 35.24], [2.63, 9.98, 35.36], [2.62, 8.06, 32.72], [5.31, 9.98, 32.72], [0.01, 7.94, 29.94], [2.6, 9.93, 30.21], [2.31, 4.37, 27.26], [0.09, 7.7, 26.47], [2.63, 0.38, 37.82], [5.31, 2.3, 37.74], [5.31, 0.38, 35.24], [2.63, 2.3, 35.36], [2.62, 0.38, 32.72], [5.31, 2.3, 32.72], [5.25, 0.25, 30.19], [2.65, 2.49, 30.11], [2.59, 9.59, 27.08], [2.5, 0.75, 28.44]], "relaxed_positions_A": [[2.76, 3.59, 7.29], [0.07, 2.18, 7.29], [4.51, 3.67, 6.98], [1.82, 2.1, 6.98], [5.34, 4.79, 8.56], [2.66, 0.98, 8.56], [2.15, 4.67, 8.69], [4.83, 1.09, 8.69], [2.7, 3.79, 10.32], [0.02, 1.97, 10.32], [4.59, 3.68, 10.27], [1.9, 2.08, 10.27], [0.0, 4.75, 11.94], [2.69, 1.01, 11.94], [2.19, 4.67, 11.94], [4.87, 1.09, 11.94], [2.7, 3.81, 13.58], [0.01, 1.96, 13.58], [4.57, 3.65, 13.58], [1.89, 2.11, 13.58], [0.0, 4.75, 15.22], [2.69, 1.01, 15.22], [2.19, 4.67, 15.22], [4.87, 1.09, 15.22], [2.7, 3.81, 16.87], [0.01, 1.96, 16.87], [4.57, 3.65, 16.87], [1.89, 2.11, 16.87], [0.0, 4.75, 18.51], [2.69, 1.01, 18.51], [2.19, 4.67, 18.51], [4.87, 1.09, 18.51], [2.7, 3.81, 20.16], [0.01, 1.96, 20.16], [4.57, 3.65, 20.16], [1.89, 2.11, 20.16], [5.34, 4.72, 21.85], [2.67, 1.02, 21.83], [2.16, 4.64, 21.81], [4.85, 1.1, 21.78], [2.64, 3.79, 23.47], [5.35, 1.92, 23.43], [4.53, 3.62, 23.52], [1.86, 2.07, 23.52], [5.19, 4.71, 25.25], [2.58, 1.03, 25.27], [2.08, 4.67, 25.06], [4.81, 0.97, 24.98], [2.76, 9.35, 7.29], [0.07, 7.94, 7.29], [4.51, 9.43, 6.98], [1.82, 7.86, 6.98], [5.34, 10.55, 8.56], [2.66, 6.74, 8.56], [2.15, 10.43, 8.69], [4.83, 6.86, 8.69], [2.7, 9.56, 10.32], [0.02, 7.73, 10.32], [4.59, 9.44, 10.27], [1.9, 7.85, 10.27], [0.0, 10.51, 11.94], [2.69, 6.78, 11.94], [2.19, 10.43, 11.94], [4.87, 6.86, 11.94], [2.7, 9.57, 13.58], [0.01, 7.72, 13.58], [4.57, 9.41, 13.58], [1.89, 7.87, 13.58], [0.0, 10.51, 15.22], [2.69, 6.78, 15.22], [2.19, 10.43, 15.22], [4.87, 6.86, 15.22], [2.7, 9.57, 16.87], [0.01, 7.72, 16.87], [4.57, 9.41, 16.87], [1.89, 7.87, 16.87], [0.0, 10.51, 18.51], [2.69, 6.78, 18.51], [2.19, 10.43, 18.51], [4.87, 6.86, 18.51], [2.7, 9.57, 20.16], [0.01, 7.72, 20.16], [4.57, 9.41, 20.16], [1.89, 7.87, 20.16], [5.36, 10.53, 21.8], [2.67, 6.74, 21.8], [2.17, 10.45, 21.77], [4.84, 6.82, 21.72], [2.68, 9.56, 23.38], [5.34, 7.7, 23.33], [4.56, 9.41, 23.43], [1.85, 7.87, 23.42], [5.31, 10.31, 25.22], [2.55, 6.85, 25.19], [2.17, 10.41, 25.0], [4.71, 6.77, 24.81], [2.54, 4.35, 37.9], [5.22, 6.27, 37.82], [5.22, 4.35, 35.31], [2.54, 6.27, 35.44], [2.54, 4.35, 32.79], [5.22, 6.27, 32.79], [5.35, 4.29, 30.43], [2.74, 6.15, 30.0], [5.17, 1.54, 27.1], [4.87, 5.92, 27.99], [2.54, 8.2, 37.9], [5.22, 10.12, 37.82], [5.22, 8.19, 35.31], [2.54, 10.11, 35.44], [2.54, 8.19, 32.79], [5.22, 10.11, 32.79], [-0.01, 8.06, 30.0], [2.61, 10.08, 30.26], [2.32, 4.34, 27.29], [0.02, 7.7, 26.43], [2.54, 0.51, 37.9], [5.22, 2.43, 37.82], [5.22, 0.51, 35.31], [2.54, 2.43, 35.44], [2.54, 0.51, 32.79], [5.22, 2.43, 32.79], [5.28, 0.48, 30.24], [2.67, 2.59, 30.15], [2.58, 9.54, 27.06], [2.54, 0.7, 28.57]], "largest_force_eV_per_A": 0.049}, "notes_on_the_results": {"warnings": ["The joined cell has rearranged, moving an atom of La in LaZn by 4.0 Å, and another search could end elsewhere.", "The crystals have begun to react or mix, and the values include that. These atoms have lost at least half of their shortest bonds to their own crystal, and are bonded to the other: 1 La of LaZn (from Zn to N)."]}, "run_times": ["structure search with the learned potential PET-MAD and D3 (126 atoms): 285 s on 16 vCPUs (Intel Xeon).", "r²SCAN+rVV10 potentials and edges of a bulk crystal in our DFT code (8 atoms): 5 s on 16 vCPUs (AMD EPYC).", "HSE06 band edges of a bulk crystal in our DFT code (8 atoms): 9 s on 16 vCPUs (AMD EPYC).", "r²SCAN+rVV10 relaxation of a slab in our DFT code, 5 runs (30 to 126 atoms): 41 to 273 s each on 16 vCPUs (AMD EPYC, Intel Xeon).", "r²SCAN+rVV10 single point of a slab in our DFT code, 5 runs (30 to 126 atoms): 27 to 285 s each on 16 vCPUs (AMD EPYC, Intel Xeon)."]}